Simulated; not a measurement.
{"subject": "Diffusion of H as an interstitial along the coincidence interface of Si-terminated NiSi2(111) with Si-terminated 3C-SiC(111)", "series": ["Interstitials diffusing along the coincidence interface of Si-terminated NiSi2(111) with Si-terminated 3C-SiC(111), in which the moving element changes", "Diffusion of H as an interstitial along interfaces of NiSi2 (fluorite), in which the liner or cap changes"], "method": "Plane-wave PAW r²SCAN, at a cutoff of 510 eV, with no spin–orbit coupling, zero-point energy, tunnelling or entropy. The periodic cell has 212 sites and one defect, 11.4 Å from its images. Its size is fixed, as are the atoms at its second interface, 12.8 Å away through the NiSi2 and 10.1 Å on the other side. The perfect crystal's cell has 96 sites, and meshes that are about as dense. A learned potential proposed the defect's forms and the hops between them, some of several atoms at once, from 4.5 Å into the NiSi2, where heights are negative, to 1.0 Å beyond the interface. The guest wasn't tried on the sites of the SiC or inside that, where it may lie lower. An optimiser of ours then relaxed on r²SCAN's forces the forms that might be lowest, and the forms and saddles of the lowest routes, aiming at 0.03 eV/Å, on 4 k-points and with a Gaussian smearing of 0.25 eV. Those runs had no spin. Hops in which atoms pass from site to site in a ring round the cell, or that take an antisite about half its width from the rest of the defect, were left out. Each relaxed hop was traced from end to end, in steps that move no atom by more than about 0.7 Å, so a short one may have no points but its ends and its top. No frequencies were calculated. Each energy is a single point on 24 k-points, with a search for lower electronic states, extrapolated from a smearing of 0.15 eV. There the program solves a few k-points and interpolates to the rest, and the search's trials take a coarser mesh. The other methods are such single points on r²SCAN's deciding structures, on 24 k-points, scaled to their own volume of NiSi2: PBEsol (480 eV, lengths × 1.0007) and RPBE (480 eV, lengths × 1.0174). Lengths, charges and moments are r²SCAN's. A route is a chain of hops that carries H on without end, at least partly along the named direction, and its migration barrier is its highest point over that defect's lowest form. Each migration barrier counts from the lowest state in its own cell, so where the interface binds the mover it can have a higher one than the crystal and still carry more.", "known_errors": "In random cases without a gap, a second search, twice as hard and on another potential, changed the easiest direction's value by 0.03 eV on average (2% of the mean value), and by over 0.1 eV in 4 of 32, and the other direction's by 0.02 eV on average (1% of the mean value), and by over 0.1 eV in 3 of 32. In tests, mostly of metals' grain boundaries, a new search in a cell of about twice the area changed the easiest direction's value by 0.15 eV on average (8% of the mean value), and by over 0.1 eV in 7 of 12, and the other direction's by 0.13 eV on average (6% of the mean value), and by over 0.1 eV in 3 of 11. One ordered boundary or interface at 0 K isn't a real one, which is more disordered and has many routes. ", "lab_check": "This sort missed its lab check, of activation energies along wires' interfaces. Differences between liners or caps were off by 0.39 eV, or 128% of their measured size. Real liners and caps are often amorphous, and ours are crystals.", "clean_interface": {"method": "r²SCAN", "surface_cells_of_wire_and_partner": [9, 13], "angle_between_their_shortest_lattice_vectors_deg": 13.9, "wire_strain_percent": 0, "partner_principal_strains_percent": [2.9, 2.9], "wire_thickness_A": 12.8, "partner_thickness_A": 10.1, "wire_atoms_in_a_full_layer": 27, "wire_atoms_added_at_the_interface": 0, "wires_outer_layers": [{"atoms": 27, "spacing_from_the_partners_first_layer_A": 2.88}], "pairs_across_the_interface": {"Ni-C": {"shortest_A": 3.58}, "Ni-Si": {"shortest_A": 2.62, "within_2.82_A": {"pairs_per_nm2": 2.7, "mean_A": 2.62}}, "Si-C": {"shortest_A": 3.05}, "Si-Si": {"shortest_A": 2.33, "within_2.66_A": {"pairs_per_nm2": 8.8, "mean_A": 2.41}}}, "a_layer_of_the_wire": "It has 3 planes, over which its values are means. The outermost plane is 2.20 Å from the partner's first layer.", "work_of_separation_J_m2": 2.63, "work_of_adhesion_against_a_perfect_face_J_m2": 2.63, "work_of_parting_one_layer_within_the_wire_J_m2": 2.3, "found_by": "learned potentials' searches over translations and the number of the wire's formula units, with the lowest forms relaxed in r²SCAN. The orientation and termination were chosen, and the interface was kept sharp."}, "doubts": ["Some of these results are doubtful; see the notes after them."], "in_the_perfect_crystal": [{"defect": "H as an interstitial", "searched": {"PET-MAD": {"starts": 23, "forms": 2, "paths": 21}, "r²SCAN": {"forms": 2, "paths": 2, "further_tops_looked_at": 3}}, "forms": [{"form": "A", "H": {"neighbours_A": {"Si": [1.77]}, "next_atom_beyond_those_A": 2.24, "Voronoi_volume_A3": 9.3, "Bader_charge_e": -0.55}, "over_the_lowest_form_eV": {"r²SCAN": 0.0}}, {"form": "B", "H": {"neighbours_A": {"Ni": [1.57], "Si": [1.64, 1.64]}, "next_atom_beyond_those_A": 2.31, "Voronoi_volume_A3": 9.8, "Bader_charge_e": -0.72}, "over_the_lowest_form_eV": {"r²SCAN": 0.21}}], "main_hops": [{"hop": 1, "between_forms": ["B", "B"], "atoms_that_move_A": [["H", 2.16]], "H_at_the_top": {"neighbours_A": {"Ni": [1.48], "Si": [1.91, 1.96, 2.1, 2.15]}, "next_atom_beyond_those_A": 2.81, "Voronoi_volume_A3": 9.0, "Bader_charge_e": -0.34}, "top_over_its_two_ends_eV": {"r²SCAN": [0.02, 0.02]}, "top_over_the_lowest_form_eV": {"r²SCAN": 0.23}}, {"hop": 2, "between_forms": ["B", "B"], "atoms_that_move_A": [["H", 0.73]], "H_at_the_top": {"neighbours_A": {"Si": [1.62, 1.62], "Ni": [1.86, 1.86]}, "next_atom_beyond_those_A": 3.01, "Voronoi_volume_A3": 9.7, "Bader_charge_e": -0.67}, "top_over_its_two_ends_eV": {"r²SCAN": [0.06, 0.06]}, "top_over_the_lowest_form_eV": {"r²SCAN": 0.28}}], "lowest_route_in_any_direction": {"hops_in_a_repeat": 3, "repeat_A": 3.8, "highest_hop": 2, "migration_barrier_eV": {"r²SCAN": 0.28, "PBEsol": 0.41, "RPBE": 0.18}}}], "at_the_interface": [{"defect": "H as an interstitial", "searched": {"PET-MAD": {"starts": 145, "forms": 43, "paths": 161}, "r²SCAN": {"forms": 8, "paths": 8, "further_tops_looked_at": 19}}, "forms": [{"form": "A", "H": {"height_A": -0.2, "neighbours_A": {"Si": [1.46]}, "next_atom_beyond_those_A": 2.46, "Voronoi_volume_A3": 12.1, "Bader_charge_e": -0.73}, "atoms_between_sites": ["H", "Si"], "host_atoms_well_off_their_sites": 1, "over_the_lowest_form_eV": {"r²SCAN": 0.0}}, {"form": "B", "H": {"height_A": -0.18, "neighbours_A": {"Si": [1.5]}, "next_atom_beyond_those_A": 1.95, "Voronoi_volume_A3": 11.8}, "over_the_lowest_form_eV": {"r²SCAN": 0.03}}, {"form": "C", "H": {"height_A": -0.66, "neighbours_A": {"Ni": [1.51], "Si": [1.72]}, "next_atom_beyond_those_A": 2.37, "Voronoi_volume_A3": 10.7}, "over_the_lowest_form_eV": {"r²SCAN": 0.22}}, {"form": "D", "H": {"height_A": -0.53, "neighbours_A": {"Ni": [1.55], "Si": [1.66]}, "next_atom_beyond_those_A": 2.16, "Voronoi_volume_A3": 10.2}, "over_the_lowest_form_eV": {"r²SCAN": 0.42}}, {"form": "E", "H": {"height_A": -0.2, "neighbours_A": {"Si": [1.52, 1.76]}, "next_atom_beyond_those_A": 2.49, "Voronoi_volume_A3": 12.9}, "over_the_lowest_form_eV": {"r²SCAN": 0.45}}, {"form": "F", "H": {"height_A": -0.3, "neighbours_A": {"Si": [1.59, 1.88], "Ni": [1.72]}, "next_atom_beyond_those_A": 2.59, "Voronoi_volume_A3": 11.3}, "over_the_lowest_form_eV": {"r²SCAN": 0.46}}, {"form": "G", "H": {"height_A": 0.23, "neighbours_A": {"Si": [1.49]}, "next_atom_beyond_those_A": 2.0, "Voronoi_volume_A3": 9.0}, "over_the_lowest_form_eV": {"r²SCAN": 0.56}}, {"form": "H", "H": {"height_A": -0.51, "neighbours_A": {"Ni": [1.53], "Si": [1.84]}, "next_atom_beyond_those_A": 2.23, "Voronoi_volume_A3": 9.8}, "over_the_lowest_form_eV": {"r²SCAN": 0.64}}], "main_hops": [{"hop": 1, "between_forms": ["D", "B"], "atoms_that_move_A": [["H", 2.08]], "H_at_the_top": {"height_A": 0.06, "neighbours_A": {"Si": [1.53, 1.65]}, "next_atom_beyond_those_A": 2.22, "Voronoi_volume_A3": 10.3}, "top_over_its_two_ends_eV": {"r²SCAN": [0.3, 0.69]}, "top_over_the_lowest_form_eV": {"r²SCAN": 0.73}}, {"hop": 2, "between_forms": ["H", "E"], "atoms_that_move_A": [["H", 1.64]], "H_at_the_top": {"height_A": -0.27, "neighbours_A": {"Si": [1.64, 1.82], "Ni": [1.98]}, "next_atom_beyond_those_A": 2.44, "Voronoi_volume_A3": 10.2}, "top_over_its_two_ends_eV": {"r²SCAN": [0.2, 0.38]}, "top_over_the_lowest_form_eV": {"r²SCAN": 0.83}}, {"hop": 3, "between_forms": ["G", "F"], "atoms_that_move_A": [["H", 1.81]], "H_at_the_top": {"height_A": 0.04, "neighbours_A": {"Si": [1.51, 1.58]}, "next_atom_beyond_those_A": 2.29, "Voronoi_volume_A3": 10.6}, "top_over_its_two_ends_eV": {"r²SCAN": [0.31, 0.41]}, "top_over_the_lowest_form_eV": {"r²SCAN": 0.87}}, {"hop": 4, "between_forms": ["C", "B"], "atoms_that_move_A": [["H", 3.69]], "H_at_the_top": {"height_A": -0.35, "neighbours_A": {"Si": [1.65]}, "next_atom_beyond_those_A": 2.14, "Voronoi_volume_A3": 10.6}, "top_over_its_two_ends_eV": {"r²SCAN": [0.85, 1.04]}, "top_over_the_lowest_form_eV": {"r²SCAN": 1.07}}], "lowest_route_along_[-101]": {"hops_in_a_repeat": 8, "repeat_A": {"[-101]": 11.43, "[1-21]": 0.0}, "highest_hop": 4, "migration_barrier_eV": {"r²SCAN": 1.07, "PBEsol": 0.92, "RPBE": 0.93}}, "lowest_route_along_[1-21]": {"hops_in_a_repeat": 8, "repeat_A": {"[-101]": 5.71, "[1-21]": 9.89}, "highest_hop": 4, "migration_barrier_eV": {"r²SCAN": 1.07, "PBEsol": 0.92, "RPBE": 0.93}}}], "result": {"in the perfect crystal": {"migration_barrier_eV": {"r²SCAN": 0.28, "PBEsol": 0.41, "RPBE": 0.18}}, "along [-101]": {"migration_barrier_eV": {"r²SCAN": 1.07, "PBEsol": 0.92, "RPBE": 0.93}}, "along [1-21]": {"migration_barrier_eV": {"r²SCAN": 1.07, "PBEsol": 0.92, "RPBE": 0.93}}, "segregation_energy_eV_negative_if_bound": {"r²SCAN": -1.35, "PBEsol": -1.14, "RPBE": -1.19}, "easiest_top_over_the_lowest_state_in_the_perfect_crystal_eV": {"r²SCAN": -0.28, "PBEsol": -0.21, "RPBE": -0.26}, "easiest_direction_less_the_perfect_crystal_eV": {"r²SCAN": 0.79, "PBEsol": 0.52, "RPBE": 0.76}, "agreement": "The methods agree on the sign. In r²SCAN, PBEsol and RPBE the migration barrier is higher along the interface. They span 0.27 eV, or 34% of the largest.", "with_the_segregation_energy_counted": {"about": "That difference plus the segregation energy is the change in the activation energy of the flux that this defect carries, while it's dilute and in equilibrium with the perfect crystal. A strongly bound one soon fills its sites, and then gains less. Another defect may carry more.", "easiest_direction_less_the_perfect_crystal_eV": {"r²SCAN": -0.56, "PBEsol": -0.62, "RPBE": -0.44}, "agreement": "The methods agree on the sign. In r²SCAN, PBEsol and RPBE that flux has a lower activation energy along the interface. They span 0.18 eV, or 29% of the largest."}, "log10_rates": {"about": "The common logarithm of (kT/h) exp(−E/kT), per second, with that migration barrier as E. The prefactor is assumed, and entropies and correlation are left out, so it may be off by a few powers of ten. It's for a defect that is already there.", "at_100_C": {"easiest direction": {"r²SCAN": -1.6, "PBEsol": 0.5, "RPBE": 0.3, "spread": 2.1}, "perfect crystal": {"r²SCAN": 9.1, "PBEsol": 7.4, "RPBE": 10.5, "spread": 3.1}}, "at_400_C": {"easiest direction": {"r²SCAN": 5.1, "PBEsol": 6.3, "RPBE": 6.2, "spread": 1.2}, "perfect crystal": {"r²SCAN": 11.1, "PBEsol": 10.1, "RPBE": 11.8, "spread": 1.7}}}}, "structures": {"of": "H as an interstitial, at the interface, relaxed in r²SCAN", "cell_A": [[11.424, 0.0, 0.0], [-5.712, 9.8935, 0.0], [0.0, 0.0, 22.908]], "interface_at_z_A": 11.45, "symbols": "Si Si Si Si Si Si Si Si Si Ni Ni Ni Ni Ni Ni Ni Ni Ni Si Si Si Si Si Si Si Si Si Si Si Si Si Si Si Si Si Si Si Si Si Si C C C C C C C C C C C C C Si Si Si Si Si Si Si Si Si Ni Ni Ni Ni Ni Ni Ni Ni Ni Si Si Si Si Si Si Si Si Si Si Si Si Si Si Si Si Si Si Ni Ni Ni Ni Ni Ni Ni Ni Ni Si Si Si Si Si Si Si Si Si Si Si Si Si Si Si Si Si Si Ni Ni Ni Ni Ni Ni Ni Ni Ni Si Si Si Si Si Si Si Si Si Si Si Si Si Si Si Si Si Si Si Si Si Si C C C C C C C C C C C C C Si Si Si Si Si Si Si Si Si Si Si Si Si C C C C C C C C C C C C C Si Si Si Si Si Si Si Si Si Si Si Si Si C C C C C C C C C C C C C H", "lowest_form_A": [[-5.71, 9.89, 22.24], [-1.51, 3.4, 22.5], [-3.6, 6.38, 22.5], [-2.0, 9.5, 22.5], [1.99, 3.57, 22.5], [0.0, 6.59, 22.61], [1.63, 9.82, 22.5], [5.72, 3.29, 22.28], [3.52, 6.87, 22.5], [3.66, 8.98, 0.47], [7.67, 2.33, 0.01], [5.58, 5.47, 0.01], [-3.89, 8.56, 0.47], [0.25, 2.24, 0.47], [-1.8, 5.4, 0.63], [-0.13, 8.75, 0.63], [3.9, 2.08, 0.01], [1.94, 5.62, 0.63], [9.62, 1.26, 0.92], [7.59, 4.41, 0.99], [5.52, 7.69, 0.92], [2.0, 0.93, 0.92], [0.13, 4.41, 1.19], [-1.94, 7.57, 1.19], [5.74, 1.11, 0.99], [3.81, 4.36, 0.99], [1.83, 7.79, 1.19], [9.19, 2.22, 20.1], [-5.71, 9.89, 19.83], [0.78, 2.96, 20.07], [-3.53, 7.74, 20.07], [3.04, 0.82, 20.1], [3.93, 3.79, 20.1], [-1.38, 5.36, 20.13], [-0.37, 8.4, 20.13], [6.18, 1.5, 20.1], [7.04, 4.59, 20.1], [1.76, 6.01, 20.13], [2.77, 9.08, 20.07], [4.91, 6.85, 20.1], [-1.0, 3.55, 20.67], [1.23, 1.18, 20.57], [2.13, 4.17, 20.68], [-2.13, 8.99, 20.67], [4.43, 2.07, 20.75], [5.3, 5.02, 20.75], [0.0, 6.59, 20.71], [1.03, 9.65, 20.68], [7.42, 2.79, 20.75], [-3.16, 5.96, 20.68], [3.14, 7.24, 20.67], [9.78, 0.46, 20.57], [6.13, 8.23, 20.57], [-3.82, 8.75, 2.69], [0.05, 2.2, 2.7], [-1.87, 5.47, 2.82], [-0.03, 8.77, 2.82], [3.83, 2.17, 2.43], [1.91, 5.53, 2.82], [3.78, 8.83, 2.7], [7.63, 2.22, 2.43], [5.69, 5.49, 2.43], [5.67, 7.61, 3.39], [9.48, 1.17, 3.39], [7.56, 4.38, 3.33], [-1.93, 7.66, 3.56], [2.0, 1.1, 3.39], [0.04, 4.38, 3.57], [1.9, 7.72, 3.56], [5.73, 1.14, 3.33], [3.84, 4.35, 3.34], [-5.71, 9.89, 4.06], [-1.91, 3.33, 4.2], [7.59, 6.55, 4.2], [-1.87, 9.88, 4.2], [1.95, 3.29, 4.21], [0.0, 6.59, 4.32], [7.6, 0.04, 4.2], [5.72, 3.29, 4.12], [3.79, 6.56, 4.2], [-1.9, 7.67, 5.85], [1.94, 1.12, 5.73], [0.03, 4.41, 5.85], [1.89, 7.7, 5.85], [5.7, 1.11, 5.68], [3.84, 4.4, 5.68], [5.72, 7.65, 5.73], [9.48, 1.12, 5.73], [7.62, 4.37, 5.68], [7.66, 6.52, 6.56], [-5.71, 9.89, 6.37], [-1.89, 3.32, 6.53], [0.0, 6.59, 6.67], [-1.88, 9.86, 6.53], [1.95, 3.37, 6.56], [3.78, 6.59, 6.53], [7.54, 0.0, 6.55], [5.72, 3.3, 6.42], [-3.84, 8.76, 7.23], [0.04, 2.18, 7.23], [-1.87, 5.47, 7.48], [-0.03, 8.78, 7.48], [3.84, 2.19, 7.2], [1.91, 5.53, 7.48], [3.8, 8.83, 7.23], [7.61, 2.23, 7.2], [5.69, 5.47, 7.2], [0.0, 6.59, 9.04], [-1.95, 9.82, 8.89], [2.0, 3.36, 8.91], [3.78, 6.67, 8.89], [7.51, 0.04, 8.91], [5.72, 3.3, 8.78], [7.64, 6.48, 8.91], [-5.71, 9.89, 8.79], [-1.82, 3.28, 8.89], [-1.78, 5.37, 9.89], [-3.9, 8.68, 9.49], [0.15, 2.16, 9.49], [1.95, 5.66, 9.89], [-0.16, 8.75, 9.89], [3.86, 2.16, 9.41], [5.66, 5.47, 9.41], [3.77, 8.94, 9.49], [7.63, 2.26, 9.41], [-2.13, 7.59, 10.46], [2.07, 0.99, 10.29], [0.21, 4.24, 10.46], [1.93, 7.94, 10.46], [5.76, 1.19, 10.29], [3.87, 4.31, 10.29], [5.54, 7.6, 10.29], [9.53, 1.29, 10.29], [7.52, 4.38, 10.29], [-3.38, 7.63, 12.59], [-1.36, 5.3, 12.43], [-0.43, 8.42, 12.43], [0.8, 3.14, 12.59], [1.8, 6.06, 12.43], [2.6, 9.01, 12.59], [2.98, 0.83, 12.56], [3.96, 3.85, 12.6], [4.95, 6.9, 12.56], [-5.71, 9.89, 12.72], [6.11, 1.49, 12.6], [7.08, 4.54, 12.6], [9.22, 2.16, 12.56], [-2.16, 8.97, 13.17], [0.0, 6.59, 13.04], [0.88, 9.62, 13.19], [2.19, 4.32, 13.19], [3.14, 7.28, 13.17], [9.64, 0.4, 13.22], [4.36, 2.06, 13.17], [5.33, 5.09, 13.17], [6.26, 8.13, 13.22], [1.26, 1.35, 13.22], [7.47, 2.73, 13.17], [-3.05, 5.84, 13.19], [-0.97, 3.53, 13.17], [-3.05, 5.84, 15.08], [-0.92, 3.55, 15.06], [0.0, 6.59, 14.99], [1.3, 1.31, 15.1], [2.19, 4.32, 15.08], [3.1, 7.31, 15.06], [-2.17, 8.92, 15.06], [4.38, 2.04, 15.08], [5.3, 5.08, 15.08], [6.21, 8.11, 15.1], [0.88, 9.62, 15.08], [7.47, 2.76, 15.08], [9.64, 0.46, 15.1], [-1.73, 7.12, 15.66], [0.41, 4.82, 15.66], [1.33, 7.83, 15.66], [2.62, 2.56, 15.7], [3.53, 5.56, 15.7], [4.42, 8.58, 15.66], [4.85, 0.27, 15.7], [5.72, 3.29, 15.68], [6.62, 6.34, 15.7], [-3.92, 9.42, 15.66], [7.9, 0.98, 15.7], [8.77, 4.05, 15.7], [-0.48, 1.78, 15.66], [8.78, 4.05, 17.59], [-0.48, 1.78, 17.53], [0.41, 4.82, 17.57], [-3.93, 9.42, 17.53], [2.62, 2.55, 17.59], [3.53, 5.57, 17.59], [-1.73, 7.12, 17.57], [4.84, 0.26, 17.59], [5.72, 3.29, 17.59], [6.62, 6.35, 17.59], [1.34, 7.83, 17.57], [7.91, 0.98, 17.59], [4.42, 8.58, 17.53], [-1.34, 5.34, 18.21], [0.82, 3.04, 18.17], [1.76, 6.05, 18.21], [3.09, 0.8, 18.19], [3.96, 3.81, 18.2], [4.87, 6.82, 18.19], [-0.4, 8.38, 18.21], [6.15, 1.52, 18.2], [7.04, 4.56, 18.2], [-3.49, 7.66, 18.17], [2.67, 9.08, 18.17], [9.19, 2.26, 18.19], [-5.71, 9.89, 18.01], [-5.71, 9.89, 11.26]], "top_of_the_easiest_route_A": [[-5.71, 9.89, 22.24], [-1.51, 3.4, 22.5], [-3.6, 6.38, 22.5], [-2.0, 9.5, 22.5], [1.99, 3.57, 22.5], [0.0, 6.59, 22.61], [1.63, 9.82, 22.5], [5.72, 3.29, 22.28], [3.52, 6.87, 22.5], [3.66, 8.98, 0.47], [7.67, 2.33, 0.01], [5.58, 5.47, 0.01], [-3.89, 8.56, 0.47], [0.25, 2.24, 0.47], [-1.8, 5.4, 0.63], [-0.13, 8.75, 0.63], [3.9, 2.08, 0.01], [1.94, 5.62, 0.63], [9.62, 1.26, 0.92], [7.59, 4.41, 0.99], [5.52, 7.69, 0.92], [2.0, 0.93, 0.92], [0.13, 4.41, 1.19], [-1.94, 7.57, 1.19], [5.74, 1.11, 0.99], [3.81, 4.36, 0.99], [1.83, 7.79, 1.19], [9.19, 2.22, 20.1], [-5.71, 9.89, 19.83], [0.78, 2.96, 20.07], [-3.53, 7.74, 20.07], [3.04, 0.82, 20.1], [3.93, 3.79, 20.1], [-1.38, 5.36, 20.13], [-0.37, 8.4, 20.13], [6.18, 1.5, 20.1], [7.04, 4.59, 20.1], [1.76, 6.01, 20.13], [2.77, 9.08, 20.07], [4.91, 6.85, 20.1], [-1.0, 3.55, 20.67], [1.23, 1.18, 20.57], [2.13, 4.17, 20.68], [-2.13, 8.99, 20.67], [4.43, 2.07, 20.75], [5.3, 5.02, 20.75], [0.0, 6.59, 20.71], [1.03, 9.65, 20.68], [7.42, 2.79, 20.75], [-3.16, 5.96, 20.68], [3.14, 7.24, 20.67], [9.78, 0.46, 20.57], [6.13, 8.23, 20.57], [-3.82, 8.74, 2.7], [0.05, 2.19, 2.69], [-1.86, 5.46, 2.82], [-0.04, 8.76, 2.82], [3.83, 2.16, 2.42], [1.91, 5.52, 2.82], [3.79, 8.81, 2.7], [7.63, 2.22, 2.43], [5.69, 5.48, 2.43], [5.67, 7.6, 3.38], [9.48, 1.16, 3.38], [7.57, 4.38, 3.34], [-1.93, 7.65, 3.57], [2.0, 1.08, 3.38], [0.03, 4.37, 3.58], [1.9, 7.71, 3.55], [5.73, 1.13, 3.34], [3.84, 4.33, 3.34], [-5.71, 9.88, 4.06], [-1.91, 3.3, 4.22], [7.59, 6.55, 4.22], [-1.88, 9.87, 4.21], [1.95, 3.26, 4.22], [0.0, 6.58, 4.32], [7.61, 0.02, 4.19], [5.72, 3.28, 4.11], [3.79, 6.55, 4.2], [-1.92, 7.65, 5.86], [1.93, 1.08, 5.74], [0.02, 4.36, 5.87], [1.91, 7.69, 5.84], [5.7, 1.08, 5.68], [3.83, 4.38, 5.68], [5.72, 7.64, 5.74], [9.51, 1.09, 5.74], [7.63, 4.36, 5.69], [7.66, 6.51, 6.56], [-5.7, 9.86, 6.32], [-1.89, 3.29, 6.56], [0.01, 6.57, 6.66], [-1.88, 9.83, 6.54], [1.94, 3.33, 6.56], [3.78, 6.57, 6.52], [7.55, -0.03, 6.51], [5.72, 3.27, 6.41], [-3.89, 8.77, 7.34], [0.04, 2.08, 7.34], [-1.87, 5.45, 7.46], [-0.02, 8.76, 7.43], [3.84, 2.16, 7.16], [1.92, 5.5, 7.44], [3.86, 8.84, 7.29], [7.61, 2.18, 7.16], [5.7, 5.45, 7.17], [0.02, 6.58, 9.01], [-1.96, 9.78, 8.88], [1.99, 3.35, 8.91], [3.78, 6.66, 8.86], [7.54, 0.0, 8.84], [5.7, 3.28, 8.76], [7.65, 6.47, 8.91], [-5.7, 9.86, 10.31], [-1.8, 3.24, 8.92], [-1.77, 5.35, 9.87], [-3.86, 8.62, 9.66], [0.18, 2.16, 9.63], [1.96, 5.63, 9.85], [-0.12, 8.75, 9.83], [3.86, 2.14, 9.37], [5.66, 5.44, 9.37], [3.76, 8.9, 9.57], [7.6, 2.24, 9.37], [-2.03, 7.56, 10.46], [2.18, 1.01, 10.33], [0.21, 4.28, 10.45], [1.92, 7.89, 10.45], [5.72, 1.16, 10.28], [3.88, 4.29, 10.28], [5.53, 7.47, 10.32], [9.4, 1.29, 10.38], [7.53, 4.37, 10.27], [-3.4, 7.65, 12.57], [-1.34, 5.32, 12.43], [-0.44, 8.41, 12.44], [0.8, 3.14, 12.59], [1.8, 6.08, 12.43], [2.6, 9.06, 12.56], [3.0, 0.83, 12.59], [3.96, 3.86, 12.59], [4.94, 6.9, 12.59], [-5.7, 9.9, 12.65], [6.11, 1.49, 12.58], [7.08, 4.54, 12.58], [9.25, 2.2, 12.61], [-2.17, 8.97, 13.17], [0.01, 6.6, 13.05], [0.86, 9.62, 13.18], [2.19, 4.34, 13.18], [3.14, 7.31, 13.16], [9.65, 0.43, 13.22], [4.36, 2.07, 13.17], [5.32, 5.09, 13.16], [6.25, 8.14, 13.21], [1.26, 1.35, 13.21], [7.47, 2.74, 13.16], [-3.05, 5.85, 13.16], [-0.95, 3.56, 13.19], [-3.05, 5.84, 15.07], [-0.91, 3.56, 15.07], [0.01, 6.6, 15.0], [1.3, 1.31, 15.09], [2.19, 4.33, 15.08], [3.1, 7.33, 15.05], [-2.17, 8.92, 15.06], [4.38, 2.05, 15.08], [5.3, 5.08, 15.08], [6.2, 8.12, 15.09], [0.88, 9.62, 15.08], [7.47, 2.77, 15.08], [9.65, 0.47, 15.09], [-1.73, 7.13, 15.66], [0.42, 4.83, 15.67], [1.33, 7.84, 15.66], [2.62, 2.56, 15.7], [3.53, 5.57, 15.69], [4.42, 8.59, 15.65], [4.84, 0.27, 15.7], [5.72, 3.3, 15.68], [6.62, 6.35, 15.69], [-3.92, 9.42, 15.65], [7.9, 0.99, 15.69], [8.78, 4.06, 15.69], [-0.48, 1.79, 15.66], [8.78, 4.06, 17.59], [-0.48, 1.78, 17.53], [0.42, 4.82, 17.58], [-3.93, 9.42, 17.53], [2.62, 2.56, 17.59], [3.53, 5.57, 17.59], [-1.74, 7.13, 17.57], [4.84, 0.26, 17.59], [5.72, 3.3, 17.59], [6.62, 6.35, 17.58], [1.34, 7.84, 17.58], [7.91, 0.98, 17.58], [4.42, 8.59, 17.53], [-1.34, 5.35, 18.21], [0.83, 3.04, 18.17], [1.76, 6.06, 18.21], [3.08, 0.8, 18.19], [3.96, 3.81, 18.2], [4.87, 6.82, 18.19], [-0.41, 8.38, 18.21], [6.15, 1.52, 18.2], [7.04, 4.57, 18.2], [-3.49, 7.66, 18.17], [2.67, 9.09, 18.17], [9.19, 2.27, 18.19], [-5.71, 9.89, 18.01], [7.94, 1.04, 11.1]]}, "notes_on_the_results": {"doubts": ["For H as an interstitial, at the interface: its lowest form also has Si of the clean cell over 0.7 Å from any site, as when the guest pushes an atom aside or takes its place, or the other material flexes. Its routes don't pass that form, so its barriers assume equilibrium between the forms, and leaving it may take more."]}, "run_times": ["search for forms and paths on the learned potential PET-MAD (213 atoms): 6,544 s on 16 vCPUs (AMD EPYC).", "r²SCAN relaxations of forms, paths and saddles in the DFT code, 10 runs (213 atoms): 10 to 148 s each on one H100.", "force constants on the learned potential PET-MAD, from which DFT's optimiser starts, 6 runs (213 atoms): 113 to 411 s each on 8 vCPUs (AMD EPYC, Intel Xeon).", "search for forms and paths on the learned potential PET-MAD, 9 runs (97 to 213 atoms): 2 to 443 s each on 8 vCPUs (AMD EPYC, Intel Xeon).", "r²SCAN single point, with a search for lower electronic states, in the DFT code, 13 runs (212 to 213 atoms): 36 to 51 s each on one H100.", "PBEsol stresses of the perfect crystal, for its lattice, in the DFT code (3 atoms): 6 s on 16 vCPUs (AMD EPYC).", "PBEsol single point, with a search for lower electronic states, in the DFT code, 4 runs (212 to 213 atoms): 22 to 27 s each on one H100.", "RPBE stresses of the perfect crystal, for its lattice, in the DFT code (3 atoms): 6 s on 16 vCPUs (AMD EPYC).", "RPBE single point, with a search for lower electronic states, in the DFT code, 4 runs (212 to 213 atoms): 23 to 31 s each on one H100.", "r²SCAN relaxations of forms, paths and saddles in the DFT code, 4 runs (97 atoms): 136 to 993 s each on 8 vCPUs (AMD EPYC).", "r²SCAN single point, with a search for lower electronic states, in the DFT code, 5 runs (96 to 97 atoms): 412 to 1,308 s each on 8 vCPUs (AMD EPYC, AMD EPYC 9755, Intel Xeon).", "PBEsol single point, with a search for lower electronic states, in the DFT code, 4 runs (96 to 97 atoms): 225 to 415 s each on 8 vCPUs (AMD EPYC, Intel Xeon).", "RPBE single point, with a search for lower electronic states, in the DFT code, 4 runs (96 to 97 atoms): 290 to 588 s each on 8 vCPUs (AMD EPYC, Intel Xeon)."]}